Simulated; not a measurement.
{"series": "Pairs of Si on a site of Al with a defect on a site of Al in wurtzite AlN, at the charge +2", "what_changes": "the partner", "about": "These values are gathered from the members' own records, and the series may have further members that aren't given here. A pair of members is compared in the methods that have both. The methods disagree on it if two put it in opposite orders, each by more than any stated margin, and it's otherwise too close to tell if one is within that margin. Signs are counted likewise. A percentage is null where the mean size is within the margin. Agreement between methods doesn't show that they're right.", "quantities": [{"quantity": "the relaxation volume with the Fermi level tied to the conduction band's edge, in Å³", "methods_and_checks": ["Plane-wave PAW DFT, from supercells' stresses, with each method on its own lattice. Against measurements, and as a share of their mean size, HSE06 missed the volumes of 12 dopants in Si, Ge, GaAs and diamond by 20% on average, the pressure shifts of 16 levels in Si, Ge, GaAs and InP by 19%, and the traceless dipoles of 6 defects in Si and diamond by 26%, with every clear sign right. Most of those levels' shifts are largely the band's own. No other host was checked, and so no oxide or nitride."], "members": [{"member": "Ca on a site of Al", "note": "In the search this pair lay above its separated parts at every Fermi level, so it isn't bound, and would last only while they can't move.", "HSE06": 23.1, "DD-r²SCAN": 23.2, "r²SCAN": 22.8}, {"member": "Ge on a site of Al", "note": "In the search this pair lay above its separated parts at every Fermi level, so it isn't bound, and would last only while they can't move.", "HSE06": 11.7, "DD-r²SCAN": 11.7, "r²SCAN": 11.7}, {"member": "Si on a site of Al", "note": "In the search this pair lay above its separated parts at every Fermi level, so it isn't bound, and would last only while they can't move.", "HSE06": 7.8, "DD-r²SCAN": 7.9, "r²SCAN": 7.7}, {"member": "Zr on a site of Al", "note": "In the search this pair lay above its separated parts at every Fermi level, so it isn't bound, and would last only while they can't move.", "HSE06": 19.3, "DD-r²SCAN": 19.5, "r²SCAN": 19.4}], "agreement": {"margin": 0.7, "all methods": {"on_each_member's_sign": {"agree": 4, "disagree": 0}, "on_each_pair's_order": {"agree": 6, "disagree": 0}}, "DD-r²SCAN against HSE06": {"on_each_member's_sign": {"agree": 4, "disagree": 0}, "on_each_pair's_order": {"agree": 6, "disagree": 0}, "mean_difference": 0.1, "mean_absolute_difference_as_percent_of_the_mean_size": 0.6, "mean_absolute_difference_in_changes_between_members_as_percent_of_their_mean_size": 1.1}, "r²SCAN against HSE06": {"on_each_member's_sign": {"agree": 4, "disagree": 0}, "on_each_pair's_order": {"agree": 6, "disagree": 0}, "mean_difference": -0.075, "mean_absolute_difference_as_percent_of_the_mean_size": 0.8, "mean_absolute_difference_in_changes_between_members_as_percent_of_their_mean_size": 2.4}}}]}